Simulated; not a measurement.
{"material": "P-4m2 CdZnTe₂(112) [zincblende (110)] on F-43m ZnTe(110)", "family": "junctions of semiconductors and insulators", "design": {"substrate": "ZnTe", "film": "CdZnTe2", "fit": 1}, "method": "One abrupt interface between two stoichiometric slabs in vacuum, at 0 K, with the film strained to the substrate. Indices are on the axes of each space group's standard setting. Each crystal was relaxed beforehand in r²SCAN+rVV10 in VASP. The learned potential PET-MAD ranked its faces and endings, and with D3 chose the arrangement, and but for magnetic metals and some other magnets set the film's thinning and inner displacements and each slab's far face, which DFT holds as they are. r²SCAN+rVV10 in our DFT code (PAW, 480 eV, dipole correction) relaxed up to 6 Å on each side of the interface, and the same atoms of each slab alone, for up to three pairs of endings. The values are those of the pair with the highest work of separation less the cost of its two cuts, which is the potential's less what the bare slabs gain in DFT. Band edges are those of the unstrained bulk crystals in HSE06, plus any spin–orbit shift from r²SCAN in VASP, lined up by the atoms' potentials in each slab's middle, and followed to the interface along any field there.", "check_against_measurements": {"summary": "The valence offsets were compared with published measurements on 103 pairs, whatever face was measured, and the conduction offsets on 40, many of them derived from measured gaps. They were 0.91 and 0.93 eV off (root mean square). Half of the valence offsets were within 0.38 eV, but 19 missed by over 1 eV, and the worst by 3.9 eV. Sorted afterwards, those with a face that is said to be made neutral by a partly filled plane, or with a warning of a field, did no better than predicting no change, and those with a gap of over 6 eV were about 1.2 eV off. The work and the dipole are unchecked. About a fifth of the library was added after this comparison: most of its magnets, ordered alloys and semimetals, every crystal of over 24 atoms, and those with Pr, Nd or a noble gas.", "properties": {"valence offset": {"bar": "missed, with a mean error in a change of 0.92 eV, against a bar of 0.35 and 1.76 for predicting no change", "least_change_taken_as_resolved": "0.95 eV"}, "conduction offset": {"bar": "missed, with a mean error in a change of 0.70 eV, against a bar of 0.35 and 1.42 for predicting no change", "least_change_taken_as_resolved": "0.95 eV"}}}, "known_limit": "Our DFT code often warns that a k-mesh, which is shifted off Γ, lacks the crystal's symmetry. For 107 bulk crystals with that warning, the HSE06 gaps were within 0.1 eV of VASP's. Its effect on the slabs is untested.", "warnings": ["CdZnTe₂ is a small ordered cell, which stands for a crystal whose mixed atoms are usually disordered. Its gap and band edges may differ from a random one's by a few tenths of an eV.", "Nothing tests how far the two crystals would react in time, or whether this interface could be grown. Other faces, endings or oxygen contents can give very different values."], "substrate": {"formula": "ZnTe", "space_group": "F-43m", "lattice_lengths_A": [6.085, 6.085, 6.085], "face": "(110)", "cells_in_the_ending": 1, "outer_planes_before_relaxing": "ZnTe, ZnTe at 2.2 Å", "on_the_relaxed_bare_face": "each element's outermost atom lies at a depth of 0.0 Å for Te and 0.7 Å for Zn", "hse06_gap_eV": 2.03, "r2scan_rvv10_gap_without_spin_orbit_coupling_eV": 1.83, "spin_orbit_coupling_included": true, "bare_ionisation_energy_eV": 5.37, "bare_electron_affinity_eV": 3.34}, "film": {"formula": "CdZnTe2", "space_group": "P-4m2", "lattice_lengths_A": [4.431, 4.431, 6.381], "face": "(112)", "cells_in_the_ending": 1, "outer_planes_before_relaxing": "CdZnTe₂, CdZnTe₂ at 2.3 Å", "on_the_relaxed_bare_face": "each element's outermost atom lies at a depth of 0.0 Å for Te, 0.9 Å for Zn and 0.9 Å for Cd", "note": "The lattice lengths are the unstrained crystal's, and the bare levels the strained film's.", "hse06_gap_eV": 1.53, "r2scan_rvv10_gap_without_spin_orbit_coupling_eV": 1.36, "spin_orbit_coupling_included": true, "bare_ionisation_energy_eV": 5.33, "bare_electron_affinity_eV": 3.8}, "fit": "1 cell of CdZnTe₂(112) on 2 of ZnTe(110), with [1-10] along [001], in 52.4 Å² and 76 atoms; the film is strained by −2.9% and −3.8% in the plane and +3.0% along its normal", "values": {"valence_offset_eV": 0.03, "conduction_offset_eV": -0.48, "work_of_separation_J_per_m2": 0.84, "shortest_distance_across_A": 2.62, "interface_dipole_eV": -0.01, "alignment": "between types I and II, as the two valence edges are nearly level"}, "standard_errors": {}, "definitions": {"valence_offset_eV": "The film's valence edge less the substrate's.", "conduction_offset_eV": "The film's conduction edge less the substrate's.", "work_of_separation_J_per_m2": "The energy to part the interface into two relaxed slabs, with the film still strained.", "shortest_distance_across_A": "The shortest distance between an atom of the substrate and one of the film.", "interface_dipole_eV": "How far joining raises the film's levels against the substrate's, from where a common vacuum level puts them."}, "search": ["the learned potential PET-MAD, with D3's dispersion, relaxed 32 placings, and has a work of separation of 0.91 J/m² for this one", "ZnTe ends, before relaxing and in one cell of its face, in ZnTe, ZnTe at 2.2 Å", "CdZnTe₂ ends, before relaxing and in one cell of its face, in CdZnTe₂, CdZnTe₂ at 2.3 Å", "CdZnTe₂'s indices are on its ordered cell's axes, and its (112) is the (110) face of its parent zincblende"], "other_endings": [], "bonding": "shortest distance across 2.62 Å (Te–Zn, the film's atom first); contacts within 1.17 times their covalent radii and 0.7 Å of both atoms' shortest: Te–Zn 3.8 per nm² at 2.62–2.63 Å, Zn–Te 1.9 per nm² at 2.64 Å, Cd–Te 1.9 per nm² at 2.78 Å", "structure": {"cell_A": [[0.0, 6.085, 0.0], [-8.606, 0.0, 0.0], [0.0, 0.0, 53.76]], "symbols": "Zn Te Zn Te Zn Te Zn Te Zn Te Zn Te Zn Te Zn Te Zn Te Zn Te Zn Te Zn Te Zn Te Zn Te Zn Te Zn Te Zn Te Zn Te Te Cd Zn Te Te Cd Zn Te Te Cd Zn Te Te Cd Zn Te Te Cd Zn Te Te Cd Zn Te Te Cd Zn Te Te Cd Zn Te Te Cd Zn Te Te Cd Zn Te", "substrate_atoms": 36, "positions_from_the_learned_potential_A": [[-4.31, 5.62, 7.3], [-2.15, 4.4, 6.57], [-2.15, 3.06, 8.84], [-4.31, 1.53, 8.94], [-4.3, 6.07, 11.09], [-2.15, 4.55, 11.04], [-2.15, 3.04, 13.21], [-4.3, 1.52, 13.21], [-4.3, 0.0, 15.36], [-2.15, 4.56, 15.36], [-2.15, 3.04, 17.51], [-4.3, 1.52, 17.51], [-4.31, 0.01, 19.66], [-2.16, 4.57, 19.65], [-2.16, 3.04, 21.79], [-4.31, 1.53, 21.82], [-4.34, 6.08, 23.95], [-2.16, 4.64, 23.88], [-0.01, 5.62, 7.3], [-6.46, 4.4, 6.57], [-6.46, 3.06, 8.84], [-0.0, 1.53, 8.94], [-8.61, 6.07, 11.09], [-6.45, 4.55, 11.04], [-6.45, 3.04, 13.21], [0.0, 1.52, 13.21], [0.0, 0.0, 15.36], [-6.45, 4.56, 15.36], [-6.45, 3.04, 17.51], [0.0, 1.52, 17.51], [-0.0, 6.08, 19.65], [-6.46, 4.57, 19.66], [-6.46, 3.04, 21.79], [-8.6, 1.53, 21.8], [-8.58, 6.07, 23.93], [-6.45, 4.52, 23.97], [-2.61, 4.42, 47.19], [-0.33, 5.64, 46.29], [-4.7, 5.58, 46.29], [-6.73, 4.19, 46.99], [-4.7, 1.46, 44.62], [-2.51, 3.19, 44.67], [-6.79, 3.04, 44.63], [-0.29, 1.5, 44.37], [-6.83, 4.46, 42.38], [-4.61, 0.03, 42.24], [-0.3, 6.04, 42.25], [-2.38, 4.47, 42.13], [-0.34, 1.42, 40.06], [-6.72, 3.07, 39.94], [-2.41, 3.0, 39.94], [-4.49, 1.43, 39.83], [-2.45, 4.47, 37.75], [-0.23, 0.03, 37.64], [-4.52, 6.04, 37.64], [-6.6, 4.47, 37.53], [-4.56, 1.42, 35.45], [-2.34, 3.07, 35.33], [-6.64, 3.0, 35.34], [-0.11, 1.43, 35.23], [-6.67, 4.47, 33.15], [-4.45, 0.03, 33.03], [-0.14, 6.04, 33.04], [-2.22, 4.47, 32.92], [-0.17, 1.43, 30.86], [-6.55, 3.08, 30.73], [-2.25, 2.98, 30.75], [-4.34, 1.43, 30.62], [-2.28, 4.47, 28.58], [-0.05, 0.03, 28.45], [-4.36, 6.04, 28.43], [-6.43, 4.47, 28.32], [-4.39, 1.36, 26.2], [-2.21, 3.08, 26.18], [-6.43, 3.0, 26.13], [-8.55, 1.49, 26.08]], "relaxed_positions_A": [[-4.31, 5.62, 7.3], [-2.15, 4.4, 6.57], [-2.15, 3.06, 8.84], [-4.31, 1.53, 8.94], [-4.3, 6.07, 11.09], [-2.15, 4.55, 11.04], [-2.15, 3.04, 13.21], [-4.3, 1.52, 13.21], [-4.3, 0.0, 15.36], [-2.15, 4.56, 15.36], [-2.15, 3.04, 17.51], [-4.3, 1.52, 17.51], [-4.31, 0.01, 19.66], [-2.16, 4.57, 19.65], [-2.16, 3.04, 21.79], [-4.31, 1.53, 21.82], [-4.34, 6.08, 23.95], [-2.16, 4.64, 23.88], [-0.01, 5.62, 7.3], [-6.46, 4.4, 6.57], [-6.46, 3.06, 8.84], [-0.0, 1.53, 8.94], [-8.61, 6.07, 11.09], [-6.45, 4.55, 11.04], [-6.45, 3.04, 13.21], [0.0, 1.52, 13.21], [0.0, 0.0, 15.36], [-6.45, 4.56, 15.36], [-6.45, 3.04, 17.51], [0.0, 1.52, 17.51], [-0.0, 6.08, 19.65], [-6.46, 4.57, 19.66], [-6.46, 3.04, 21.79], [-8.6, 1.53, 21.8], [-8.58, 6.07, 23.93], [-6.45, 4.52, 23.97], [-2.61, 4.42, 47.19], [-0.33, 5.64, 46.29], [-4.7, 5.58, 46.29], [-6.73, 4.19, 46.99], [-4.7, 1.46, 44.62], [-2.51, 3.19, 44.67], [-6.79, 3.04, 44.63], [-0.29, 1.5, 44.37], [-6.83, 4.46, 42.38], [-4.61, 0.03, 42.24], [-0.3, 6.04, 42.25], [-2.38, 4.47, 42.13], [-0.34, 1.42, 40.06], [-6.72, 3.07, 39.94], [-2.41, 3.0, 39.94], [-4.49, 1.43, 39.83], [-2.45, 4.47, 37.75], [-0.23, 0.03, 37.64], [-4.52, 6.04, 37.64], [-6.6, 4.47, 37.53], [-4.56, 1.42, 35.45], [-2.34, 3.07, 35.33], [-6.64, 3.0, 35.34], [-0.11, 1.43, 35.23], [-6.67, 4.47, 33.15], [-4.45, 0.03, 33.03], [-0.14, 6.04, 33.04], [-2.22, 4.47, 32.92], [-0.17, 1.43, 30.86], [-6.55, 3.08, 30.73], [-2.25, 2.98, 30.75], [-4.34, 1.43, 30.62], [-2.28, 4.47, 28.58], [-0.05, 0.03, 28.45], [-4.36, 6.04, 28.43], [-6.43, 4.47, 28.32], [-4.39, 1.36, 26.2], [-2.21, 3.08, 26.18], [-6.43, 3.0, 26.13], [-8.55, 1.49, 26.08]], "largest_force_eV_per_A": 0.049}, "run_times": ["structure search with the learned potential PET-MAD and D3 (76 atoms): 132 s on 16 vCPUs (AMD EPYC).", "r²SCAN+rVV10 potentials and edges of a bulk crystal in our DFT code, 2 runs (2 to 4 atoms): 4 to 5 s each on 16 vCPUs (AMD EPYC).", "HSE06 band edges of a bulk crystal in our DFT code, 2 runs (2 to 4 atoms): 8 to 26 s each on 16 vCPUs (AMD EPYC, Intel Xeon).", "r²SCAN+rVV10 relaxation of a slab in our DFT code, 3 runs (36 to 76 atoms): 24 to 67 s each on 16 vCPUs (AMD EPYC, Intel Xeon).", "r²SCAN+rVV10 single point of a slab in our DFT code, 3 runs (36 to 76 atoms): 32 to 106 s each on 16 vCPUs (AMD EPYC, Intel Xeon)."]}